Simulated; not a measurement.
{"material": "Pna2₁ MgSiN₂(010) on Fd-3m Gd₂Ti₂O₇(100)", "family": "junctions of semiconductors and insulators", "design": {"substrate": "Gd2Ti2O7", "film": "MgSiN2", "fit": 1}, "method": "One abrupt interface between two stoichiometric slabs in vacuum, at 0 K, with the film strained to the substrate. Indices are on the axes of each space group's standard setting. Each crystal was relaxed beforehand in r²SCAN+rVV10 in VASP. The learned potential PET-MAD ranked its faces and endings, and with D3 chose the arrangement, and but for magnetic metals and some other magnets set the film's thinning and inner displacements and each slab's far face, which DFT holds as they are. r²SCAN+rVV10 in our DFT code (PAW, 480 eV, dipole correction) relaxed up to 6 Å on each side of the interface, and the same atoms of each slab alone, for up to three pairs of endings. The values are those of the pair with the highest work of separation less the cost of its two cuts, which is the potential's less what the bare slabs gain in DFT. Band edges are those of the unstrained bulk crystals in HSE06, plus any spin–orbit shift from r²SCAN in VASP, lined up by the atoms' potentials in each slab's middle, and followed to the interface along any field there.", "check_against_measurements": {"summary": "The valence offsets were compared with published measurements on 103 pairs, whatever face was measured, and the conduction offsets on 40, many of them derived from measured gaps. They were 0.91 and 0.93 eV off (root mean square). Half of the valence offsets were within 0.38 eV, but 19 missed by over 1 eV, and the worst by 3.9 eV. Sorted afterwards, those with a face that is said to be made neutral by a partly filled plane, or with a warning of a field, did no better than predicting no change, and those with a gap of over 6 eV were about 1.2 eV off. The work and the dipole are unchecked. About a fifth of the library was added after this comparison: most of its magnets, ordered alloys and semimetals, every crystal of over 24 atoms, and those with Pr, Nd or a noble gas.", "properties": {"valence offset": {"bar": "missed, with a mean error in a change of 0.92 eV, against a bar of 0.35 and 1.76 for predicting no change", "least_change_taken_as_resolved": "0.95 eV"}, "conduction offset": {"bar": "missed, with a mean error in a change of 0.70 eV, against a bar of 0.35 and 1.42 for predicting no change", "least_change_taken_as_resolved": "0.95 eV"}}}, "known_limit": "Where our DFT code holds a lanthanide's 4f shell in the core, it uses pslibrary's PAW files with an added f projector. That projector was set by agreement with VASP, so a repeat in VASP isn't wholly independent.", "warnings": ["The 4f electrons of Gd are held in the core, as for a trivalent atom, by pslibrary's PAW files with an added f projector that was set by agreement with VASP.", "Nothing tests how far the two crystals would react in time, or whether this interface could be grown. Other faces, endings or oxygen contents can give very different values."], "caution": "Some of these results are doubtful; see the notes after them.", "substrate": {"formula": "Gd2Ti2O7", "space_group": "Fd-3m", "lattice_lengths_A": [10.132, 10.132, 10.132], "face": "(100)", "cells_in_the_ending": 1, "outer_planes_before_relaxing": "O, GdTi at 1.3 Å, O at 2.1 Å, O₄ at 2.5 Å (the cut goes through a plane of O₅, and leaves it partly filled, with O)", "on_the_relaxed_bare_face": "each element's outermost atom lies at a depth of 0.0 Å for O, 1.2 Å for Gd and 1.3 Å for Ti", "hse06_gap_eV": 4.49, "r2scan_rvv10_gap_without_spin_orbit_coupling_eV": 3.29, "spin_orbit_coupling_included": true, "bare_ionisation_energy_eV": 7.1, "bare_electron_affinity_eV": 2.61}, "film": {"formula": "MgSiN2", "space_group": "Pna2_1", "lattice_lengths_A": [5.261, 6.445, 4.974], "face": "(010)", "cells_in_the_ending": 1, "outer_planes_before_relaxing": "MgSiN, N at 0.4 Å, MgSiN at 1.7 Å, N at 2.0 Å", "on_the_relaxed_bare_face": "each element's outermost atom lies at a depth of 0.0 Å for N, 0.1 Å for Mg and 0.5 Å for Si", "note": "The lattice lengths are the unstrained crystal's, and the bare levels the strained film's.", "hse06_gap_eV": 5.59, "r2scan_rvv10_gap_without_spin_orbit_coupling_eV": 4.77, "spin_orbit_coupling_included": false, "bare_ionisation_energy_eV": 6.48, "bare_electron_affinity_eV": 0.89}, "fit": "2 cells of MgSiN₂(010) on 1 of Gd₂Ti₂O₇(100), with [10-1] along [011], in 51.3 Å² and 184 atoms; the film is strained by +1.8% and −3.7% in the plane and +1.3% along its normal", "values": {"valence_offset_eV": 1.68, "conduction_offset_eV": 2.78, "work_of_separation_J_per_m2": 1.87, "shortest_distance_across_A": 1.66, "interface_dipole_eV": 1.06, "alignment": "staggered (type II), with the lower conduction edge in Gd₂Ti₂O₇ and the higher valence edge in MgSiN₂"}, "standard_errors": {}, "definitions": {"valence_offset_eV": "The film's valence edge less the substrate's.", "conduction_offset_eV": "The film's conduction edge less the substrate's.", "work_of_separation_J_per_m2": "The energy to part the interface into two relaxed slabs, with the film still strained.", "shortest_distance_across_A": "The shortest distance between an atom of the substrate and one of the film.", "interface_dipole_eV": "How far joining raises the film's levels against the substrate's, from where a common vacuum level puts them."}, "search": ["the learned potential PET-MAD, with D3's dispersion, relaxed 120 placings of 4 pairs of endings, and has a work of separation of 2.04 J/m² for this one", "Gd₂Ti₂O₇ ends, before relaxing and in one cell of its face, in O, GdTi at 1.3 Å, O at 2.1 Å, O₄ at 2.5 Å (the cut goes through a plane of O₅, and leaves it partly filled, with O)", "MgSiN₂ ends, before relaxing and in one cell of its face, in MgSiN, N at 0.4 Å, MgSiN at 1.7 Å, N at 2.0 Å", "the potential has no spin, and was given Y in place of Gd"], "other_endings": ["in the same DFT with Gd₂Ti₂O₇ ending in O₂, GdTi at 1.3 Å, O at 2.1 Å, O₃ at 2.5 Å (the cut goes through a plane of O₅, and leaves it partly filled, with O₂), which ranks 0.18 J/m² behind: valence offset +1.28 eV, conduction offset +2.38 eV, dipole −1.15 eV and work of separation 1.84 J/m², with a bare ionisation energy of 8.91 eV for Gd₂Ti₂O₇ and Si–O nearest across (its joined cell's furthest atom, of O, moved 2.05 Å; less sure, for a rearranged joined cell)", "in the same DFT with Gd₂Ti₂O₇ ending in O₂, GdTi at 1.3 Å, O at 2.1 Å, O₃ at 2.5 Å (the cut goes through a plane of O₅, and leaves it partly filled, with O₂) and MgSiN₂ ending in another arrangement of the same planes, which ranks 0.31 J/m² behind: valence offset +1.62 eV, conduction offset +2.72 eV, dipole −0.75 eV and work of separation 1.63 J/m², with a bare ionisation energy of 8.91 eV for Gd₂Ti₂O₇, a bare ionisation energy of 6.54 eV for MgSiN₂ and Si–O nearest across (its joined cell's furthest atom, of O, moved 2.12 Å; less sure, for a rearranged joined cell)"], "bonding": "shortest distance across 1.66 Å (Si–O, the film's atom first); contacts within 1.17 times their covalent radii and 0.7 Å of both atoms' shortest: Si–O 1.9 per nm² at 1.66 Å, N–Ti 1.9 per nm² at 1.89 Å, Mg–O 3.9 per nm² at 1.97–2.12 Å, N–Gd 1.9 per nm² at 2.35 Å", "structure": {"cell_A": [[7.165, 0.0, 0.0], [0.0, 7.165, 0.0], [0.0, 0.0, 56.0]], "symbols": "O Gd Ti O O O O O O Gd Gd Ti Ti O O O O O O O Gd Gd Ti Ti O O O O O O O Gd Gd Ti Ti O O O O O O O Gd Gd Ti Ti O O O O O O O Gd Gd Ti Ti O O O O O O O Gd Gd Ti Ti O O O O O O O Gd Gd Ti Ti O O O O O O Gd Ti O N Mg Si N N Si Mg N N Mg Si N N Si Mg N N Mg Si N N Si Mg N N Mg Si N N Si Mg N N Mg Si N N Si Mg N N Mg Si N N Si Mg N N Mg Si N N Si Mg N N Mg Si N N Si Mg N N Mg Si N N Si Mg N N Mg Si N N Si Mg N N Mg Si N N Si Mg N N Mg Si N N Si Mg N", "substrate_atoms": 88, "positions_from_the_learned_potential_A": [[5.51, 2.29, 7.47], [5.75, 0.44, 8.72], [5.38, 3.55, 8.72], [3.74, 4.0, 9.32], [3.88, 0.13, 9.62], [6.36, 5.14, 9.2], [1.28, 2.47, 9.75], [5.6, 2.27, 9.99], [0.01, 0.13, 10.35], [3.26, 2.05, 10.58], [3.55, 5.62, 10.98], [7.05, 5.51, 10.98], [0.16, 1.99, 11.03], [0.0, 3.74, 11.88], [3.57, 3.66, 12.14], [1.52, 5.79, 11.95], [5.84, 1.51, 12.36], [1.57, 1.57, 12.2], [5.59, 5.75, 12.01], [3.57, 7.15, 12.75], [1.84, 3.6, 13.47], [5.36, 3.55, 13.41], [5.39, 0.12, 13.45], [1.83, 0.04, 13.47], [0.0, 0.0, 14.23], [-0.0, 3.58, 14.7], [2.12, 1.46, 14.7], [5.04, 5.7, 14.7], [2.12, 5.7, 14.7], [5.04, 1.46, 14.7], [3.58, 3.58, 15.17], [-0.0, 5.37, 15.97], [-0.0, 1.79, 15.97], [3.58, 1.79, 15.97], [3.58, 5.37, 15.97], [3.58, -0.0, 16.77], [0.0, 0.0, 17.24], [5.04, 2.12, 17.24], [2.12, 5.04, 17.24], [5.04, 5.04, 17.24], [2.12, 2.12, 17.24], [-0.0, 3.58, 17.7], [5.37, -0.0, 18.5], [1.79, -0.0, 18.5], [1.79, 3.58, 18.5], [5.37, 3.58, 18.5], [3.58, 3.58, 19.3], [3.58, -0.0, 19.77], [5.7, 5.04, 19.77], [1.46, 2.12, 19.77], [5.7, 2.12, 19.77], [1.46, 5.04, 19.77], [0.0, 0.0, 20.24], [3.58, 1.79, 21.04], [3.58, 5.37, 21.04], [-0.0, 5.37, 21.04], [-0.0, 1.79, 21.04], [-0.0, 3.58, 21.83], [3.58, 3.58, 22.3], [1.46, 5.7, 22.3], [5.7, 1.46, 22.3], [1.46, 1.46, 22.3], [5.7, 5.7, 22.3], [3.58, 7.16, 22.77], [1.78, 3.67, 23.58], [5.42, 3.63, 23.52], [5.4, 7.15, 23.49], [1.8, 7.06, 23.53], [7.16, 0.02, 24.18], [7.16, 3.62, 24.82], [2.03, 1.51, 24.89], [5.15, 5.65, 24.84], [2.18, 5.69, 24.78], [5.07, 1.46, 24.95], [3.6, 3.54, 25.23], [7.0, 5.19, 26.43], [7.11, 1.61, 25.84], [3.47, 1.71, 25.95], [3.77, 5.3, 26.04], [3.58, 7.13, 26.62], [0.36, 0.03, 27.15], [2.26, 4.95, 27.39], [5.0, 4.93, 27.38], [2.78, 2.08, 27.74], [0.18, 3.08, 27.51], [2.08, 6.95, 28.3], [1.71, 3.47, 28.33], [0.26, 5.42, 29.08], [0.04, 5.68, 48.53], [5.48, 2.88, 48.4], [6.31, 6.96, 48.06], [6.85, 1.38, 48.13], [5.07, 6.73, 46.91], [4.25, 5.22, 46.73], [3.7, 1.11, 46.75], [5.39, 3.91, 46.53], [6.86, 1.8, 45.29], [6.03, 7.08, 45.07], [5.53, 2.93, 45.1], [0.45, 5.66, 44.9], [5.82, 3.87, 43.66], [3.74, 1.14, 43.46], [4.24, 5.28, 43.46], [5.06, 0.0, 43.26], [0.0, 5.69, 42.03], [5.47, 2.94, 41.84], [6.03, 7.02, 41.83], [6.88, 1.35, 41.63], [5.09, 6.72, 40.4], [4.24, 5.23, 40.2], [3.68, 1.14, 40.19], [5.38, 3.9, 40.0], [6.85, 1.79, 38.77], [6.03, 7.07, 38.57], [5.53, 2.93, 38.57], [0.45, 5.67, 38.36], [5.82, 3.88, 37.13], [3.74, 1.14, 36.93], [4.24, 5.28, 36.93], [5.06, 0.0, 36.73], [0.0, 5.69, 35.5], [5.47, 2.94, 35.3], [6.04, 7.02, 35.3], [6.89, 1.36, 35.13], [5.09, 6.73, 33.88], [4.22, 5.25, 33.67], [3.67, 1.14, 33.69], [5.36, 3.92, 33.47], [6.75, 1.73, 32.31], [5.97, 6.94, 31.99], [5.52, 2.95, 32.03], [0.47, 5.63, 31.85], [5.92, 3.8, 30.61], [3.78, 0.88, 30.72], [5.34, 5.37, 29.26], [5.04, 0.03, 30.12], [3.62, 2.1, 48.53], [1.9, 6.47, 48.4], [2.73, 3.37, 48.06], [3.27, 4.97, 48.13], [1.49, 3.15, 46.91], [0.66, 1.64, 46.73], [0.12, 4.7, 46.75], [1.8, 0.33, 46.53], [3.28, 5.38, 45.29], [2.45, 3.49, 45.07], [1.95, 6.51, 45.1], [4.03, 2.08, 44.9], [2.24, 0.29, 43.66], [0.16, 4.72, 43.46], [0.65, 1.7, 43.46], [1.47, 3.58, 43.26], [3.59, 2.11, 42.03], [1.89, 6.52, 41.84], [2.45, 3.43, 41.83], [3.3, 4.93, 41.63], [1.51, 3.14, 40.4], [0.66, 1.64, 40.2], [0.1, 4.73, 40.19], [1.79, 0.32, 40.0], [3.27, 5.38, 38.77], [2.45, 3.49, 38.57], [1.95, 6.51, 38.57], [4.03, 2.08, 38.36], [2.24, 0.3, 37.13], [0.16, 4.72, 36.93], [0.65, 1.7, 36.93], [1.47, 3.58, 36.73], [3.59, 2.11, 35.5], [1.89, 6.51, 35.3], [2.45, 3.44, 35.29], [3.3, 4.93, 35.12], [1.51, 3.15, 33.85], [0.64, 1.65, 33.68], [0.1, 4.71, 33.67], [1.78, 0.34, 33.47], [3.25, 5.44, 32.29], [2.56, 3.55, 31.98], [1.94, 6.5, 32.06], [4.01, 2.09, 31.86], [2.14, 0.37, 30.6], [0.27, 4.58, 30.49], [0.41, 1.73, 30.5], [1.53, 3.41, 30.22]], "relaxed_positions_A": [[5.51, 2.29, 7.47], [5.75, 0.44, 8.72], [5.38, 3.55, 8.72], [3.74, 4.0, 9.32], [3.88, 0.13, 9.62], [6.36, 5.14, 9.2], [1.28, 2.47, 9.75], [5.6, 2.27, 9.99], [0.01, 0.13, 10.35], [3.26, 2.05, 10.58], [3.55, 5.62, 10.98], [7.05, 5.51, 10.98], [0.16, 1.99, 11.03], [0.0, 3.74, 11.88], [3.57, 3.66, 12.14], [1.52, 5.79, 11.95], [5.84, 1.51, 12.36], [1.57, 1.57, 12.2], [5.59, 5.75, 12.01], [3.57, 7.15, 12.75], [1.84, 3.6, 13.47], [5.36, 3.55, 13.41], [5.39, 0.12, 13.45], [1.83, 0.04, 13.47], [0.0, 0.0, 14.23], [0.0, 3.58, 14.7], [2.12, 1.46, 14.7], [5.04, 5.7, 14.7], [2.12, 5.7, 14.7], [5.04, 1.46, 14.7], [3.58, 3.58, 15.17], [0.0, 5.37, 15.97], [0.0, 1.79, 15.97], [3.58, 1.79, 15.97], [3.58, 5.37, 15.97], [3.58, 0.0, 16.77], [0.0, 0.0, 17.24], [5.04, 2.12, 17.24], [2.12, 5.04, 17.24], [5.04, 5.04, 17.24], [2.12, 2.12, 17.24], [0.0, 3.58, 17.7], [5.37, 0.0, 18.5], [1.79, 0.0, 18.5], [1.79, 3.58, 18.5], [5.37, 3.58, 18.5], [3.58, 3.58, 19.3], [3.58, 0.0, 19.77], [5.7, 5.04, 19.77], [1.46, 2.12, 19.77], [5.7, 2.12, 19.77], [1.46, 5.04, 19.77], [0.0, 0.0, 20.24], [3.58, 1.79, 21.04], [3.58, 5.37, 21.04], [0.0, 5.37, 21.04], [0.0, 1.79, 21.04], [0.0, 3.58, 21.83], [3.58, 3.58, 22.3], [1.46, 5.7, 22.3], [5.7, 1.46, 22.3], [1.46, 1.46, 22.3], [5.7, 5.7, 22.3], [3.58, 7.16, 22.77], [1.79, 3.68, 23.62], [5.41, 3.65, 23.57], [5.39, 7.16, 23.52], [1.79, 7.07, 23.55], [7.16, 0.03, 24.16], [7.17, 3.64, 24.89], [2.03, 1.5, 24.89], [5.14, 5.67, 24.87], [2.2, 5.72, 24.79], [5.05, 1.45, 24.93], [3.61, 3.54, 25.25], [6.99, 5.18, 26.57], [7.1, 1.6, 25.89], [3.46, 1.72, 25.98], [3.75, 5.3, 26.08], [3.59, 7.14, 26.62], [0.39, 0.04, 27.22], [2.23, 4.93, 27.4], [4.94, 4.94, 27.46], [2.78, 2.08, 27.75], [0.16, 3.07, 27.61], [2.13, 6.94, 28.4], [1.72, 3.46, 28.38], [0.24, 5.42, 29.12], [0.02, 5.69, 48.61], [5.46, 2.9, 48.48], [6.29, 6.97, 48.14], [6.83, 1.4, 48.21], [5.05, 6.75, 46.99], [4.22, 5.24, 46.81], [3.68, 1.13, 46.82], [5.37, 3.93, 46.61], [6.84, 1.81, 45.37], [6.01, 7.09, 45.15], [5.51, 2.95, 45.18], [0.43, 5.68, 44.98], [5.8, 3.89, 43.74], [3.72, 1.15, 43.54], [4.21, 5.3, 43.54], [5.03, 0.02, 43.34], [-0.02, 5.71, 42.11], [5.45, 2.95, 41.92], [6.01, 7.03, 41.91], [6.86, 1.37, 41.71], [5.07, 6.74, 40.47], [4.22, 5.24, 40.27], [3.66, 1.16, 40.27], [5.35, 3.92, 40.08], [6.83, 1.81, 38.85], [6.01, 7.09, 38.65], [5.51, 2.95, 38.65], [0.43, 5.68, 38.44], [5.8, 3.89, 37.21], [3.72, 1.15, 37.01], [4.21, 5.3, 37.01], [5.03, 0.02, 36.81], [-0.02, 5.71, 35.58], [5.44, 2.96, 35.38], [6.02, 7.04, 35.38], [6.86, 1.38, 35.2], [5.08, 6.75, 33.95], [4.21, 5.26, 33.74], [3.65, 1.15, 33.78], [5.35, 3.93, 33.53], [6.74, 1.73, 32.37], [5.95, 6.95, 32.06], [5.51, 2.96, 32.1], [0.45, 5.63, 31.9], [5.93, 3.77, 30.64], [3.74, 0.89, 30.8], [5.3, 5.35, 29.35], [4.98, 0.03, 30.16], [3.6, 2.11, 48.61], [1.87, 6.48, 48.48], [2.7, 3.39, 48.14], [3.24, 4.98, 48.21], [1.47, 3.17, 46.99], [0.64, 1.66, 46.81], [0.1, 4.71, 46.82], [1.78, 0.34, 46.61], [3.26, 5.4, 45.37], [2.43, 3.51, 45.15], [1.93, 6.53, 45.18], [4.01, 2.09, 44.98], [2.21, 0.31, 43.74], [0.13, 4.74, 43.54], [0.63, 1.72, 43.54], [1.45, 3.6, 43.34], [3.56, 2.13, 42.11], [1.87, 6.54, 41.92], [2.43, 3.45, 41.91], [3.28, 4.95, 41.71], [1.49, 3.16, 40.47], [0.64, 1.66, 40.27], [0.08, 4.74, 40.27], [1.77, 0.34, 40.08], [3.24, 5.39, 38.85], [2.42, 3.51, 38.65], [1.92, 6.53, 38.65], [4.01, 2.1, 38.44], [2.22, 0.31, 37.21], [0.13, 4.74, 37.01], [0.63, 1.72, 37.01], [1.45, 3.6, 36.81], [3.56, 2.13, 35.58], [1.86, 6.53, 35.39], [2.42, 3.45, 35.37], [3.28, 4.95, 35.19], [1.49, 3.16, 33.91], [0.62, 1.65, 33.75], [0.08, 4.73, 33.75], [1.76, 0.34, 33.55], [3.23, 5.46, 32.34], [2.53, 3.56, 32.07], [1.91, 6.52, 32.14], [3.99, 2.1, 31.93], [2.1, 0.39, 30.67], [0.26, 4.58, 30.55], [0.35, 1.76, 30.53], [1.54, 3.44, 30.26]], "largest_force_eV_per_A": 0.047}, "notes_on_the_results": {"warnings": ["Gd₂Ti₂O₇'s bare levels, and so the dipole, are those of its partly filled plane, and may be far from a real surface's. So may the line-up, where the crystals hardly bond.", "The joined cell has rearranged, moving an atom of O in Gd₂Ti₂O₇ by 1.5 Å and an atom of Mg in MgSiN₂ by 1.6 Å, and another search could end elsewhere.", "The crystals have begun to react or mix, and the values include that. These atoms have lost at least half of their shortest bonds to their own crystal, and are bonded to the other: 1 O of Gd₂Ti₂O₇ (from Ti to Si)."]}, "run_times": ["structure search with the learned potential PET-MAD and D3 (184 atoms): 1,464 s on 16 vCPUs (AMD EPYC).", "r²SCAN+rVV10 potentials and edges of a bulk crystal in our DFT code (22 atoms): 9 s on 16 vCPUs (AMD EPYC).", "HSE06 band edges of a bulk crystal in our DFT code (22 atoms): 91 s on 60 vCPUs (AMD EPYC).", "r²SCAN+rVV10 potentials and edges of a bulk crystal in our DFT code (16 atoms): 6 s on 16 vCPUs (AMD EPYC).", "HSE06 band edges of a bulk crystal in our DFT code (16 atoms): 16 s on 16 vCPUs (AMD EPYC).", "r²SCAN+rVV10 relaxation of a slab in our DFT code, 6 runs (88 to 184 atoms): 161 to 4,013 s each on 16 vCPUs (AMD EPYC, Intel Xeon).", "r²SCAN+rVV10 single point of a slab in our DFT code, 5 runs (88 to 184 atoms): 106 to 1,790 s each on 16 vCPUs (AMD EPYC, Intel Xeon).", "r²SCAN+rVV10 relaxation of a slab in our DFT code, 2 runs (96 atoms): 31 to 64 s each on 16 vCPUs (AMD EPYC, Intel Xeon).", "r²SCAN+rVV10 single point of a slab in our DFT code, 2 runs (96 atoms): 46 to 132 s each on 16 vCPUs (AMD EPYC, Intel Xeon)."]}